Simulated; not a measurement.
{"material": "Cmcm Pd₃S(001) on P4₂/nmc HfO₂(100)", "family": "metals on semiconductors and insulators", "design": {"substrate": "HfO2 P4_2/nmc", "film": "Pd3S", "fit": 1}, "method": "One abrupt interface between two stoichiometric slabs in vacuum, at 0 K, with the film strained to the substrate. Indices are on the axes of each space group's standard setting. Each crystal was relaxed beforehand in r²SCAN+rVV10 in VASP. The learned potential PET-MAD ranked its faces and endings, and with D3 chose the arrangement, and but for magnetic metals and some other magnets set the film's thinning and inner displacements and each slab's far face, which DFT holds as they are. r²SCAN+rVV10 in our DFT code (PAW, 480 eV, dipole correction) relaxed up to 6 Å on each side of the interface, and the same atoms of each slab alone, for up to three pairs of endings. The values are those of the pair with the highest work of separation less the cost of its two cuts, which is the potential's less what the bare slabs gain in DFT. That pair's bare film is then compared, by its shape, with a table, made once beforehand, of the substrates that this library's calculations relaxed for the same cut of its face. Here the most like of them lies clearly above the lowest in a cell that tiles this one, of those with no more paired anions. So the film is also started from that lowest slab, strained to fit, and relaxed and run in the same way as the search's. It ends 0.35 J/m² lower, so the work of separation, the film's bare levels and the dipole are that film's. Band edges are those of the unstrained bulk crystals in HSE06, plus any spin–orbit shift, lined up by the atoms' potentials in each slab's middle, and followed to the interface along any field there. The spin–orbit shifts of HfO₂ are from r²SCAN in VASP.", "check_against_measurements": {"summary": "The barriers were compared with published measurements on 249 pairs, whatever face was measured and with a pair's two barriers related by its measured gap, and were 0.45 eV off for electrons and 0.53 for holes (root mean square), with the largest misses on wide gaps. Their differences between two substrates under one metal beat predicting none, though for electrons only narrowly without the gaps of over 5 eV, but those between two metals on one substrate didn't: they were 0.44 eV off against 0.38, though 70% of those measured at 0.2 eV or more had the right sign. The works were compared with those of 62 pairs, mostly from liquid drops on ceramics or glass and then raised by 28% (the median by which the solid metals' calculated surface energies exceed their liquids' measured surface tensions), and were 0.76 J/m² too high on average, most of all on nitrides, SiC and diamond, and their differences were worse than predicting none (1.04 against 0.54 J/m²). The dipole is unchecked. Where two metals' barriers were calculated to differ by 0.65 eV or more, the measured difference was typically a third of that, so a ranking of metals is the calculation's, and may not hold in real contacts. The 25 electron barriers that were calculated at 0.6 eV or less, with 1.5 eV or more for holes, were 0.5 eV too low on average. About a fifth of the library was added after this comparison: most of its magnets, ordered alloys and semimetals, every crystal of over 24 atoms, and those with Pr, Nd or a noble gas. Eleven electron barriers with those metals, seven of them Cr's, were then 0.77 eV off, or 0.43 without Cr on BN, which was 2.2 eV too low. Three more were stopped unfinished.", "properties": {"electron barrier": {"bar": "missed, with an error in a change of substrate of 0.63 eV, against a bar of 0.40 and 1.31 for predicting no change", "least_change_taken_as_resolved": "0.65 eV"}, "hole barrier": {"bar": "missed, with an error in a change of substrate of 0.80 eV, against a bar of 0.40 and 1.71 for predicting no change", "least_change_taken_as_resolved": "0.8 eV"}}, "failed": {"a barrier's change between two metals on one substrate": "an error of 0.44 eV, against a bar of 0.40 and 0.38 for predicting no change", "work of separation": "an error in a change of 1.04 J/m², against a bar of 0.45 and 0.54 for predicting no change"}}, "known_limit": "Against measurements of liquid metals on crystals with a gap, this method's works of separation did worse than predicting no change. They are those of ideal, clean faces, and can be many times the measured ones, above all on diamond, SiC and nitrides.", "warnings": ["Nothing tests how far the two crystals would react in time, or whether this interface could be grown. Other faces, endings or oxygen contents can give very different values."], "caution": "Some of these results are doubtful; see the notes after them.", "substrate": {"formula": "HfO2", "space_group": "P4_2/nmc", "lattice_lengths_A": [3.564, 3.564, 5.152], "face": "(100)", "cells_in_the_ending": 1, "outer_planes_before_relaxing": "HfO₂, HfO₂ at 1.8 Å", "on_the_relaxed_bare_face": "each element's outermost atom lies at a depth of 0.0 Å for O and 0.3 Å for Hf", "hse06_gap_eV": 6.3, "r2scan_rvv10_gap_without_spin_orbit_coupling_eV": 5.16, "spin_orbit_coupling_included": true, "bare_ionisation_energy_eV": 7.19, "bare_electron_affinity_eV": 0.88}, "film": {"formula": "Pd3S", "space_group": "Cmcm", "lattice_lengths_A": [7.367, 5.358, 6.299], "face": "(001)", "cells_in_the_ending": 1, "outer_planes_before_relaxing": "Pd, Pd₂S at 1.6 Å", "on_the_relaxed_bare_face": "each element's outermost atom lies at a depth of 0.0 Å for S and 0.4 Å for Pd", "note": "The lattice lengths are the unstrained crystal's, and the bare levels the strained film's.", "bare_work_function_eV": 5.12}, "fit": "2 cells of Pd₃S(001) on 2 of HfO₂(100), with [010] along [001], in 36.7 Å² and 98 atoms; the film is strained by −3.2% and −3.8% in the plane and +7.5% along its normal", "values": {"electron_barrier_eV": 2.71, "hole_barrier_eV": 3.59, "work_of_separation_J_per_m2": 1.24, "shortest_distance_across_A": 2.13, "interface_dipole_eV": 1.52}, "standard_errors": {}, "definitions": {"electron_barrier_eV": "The substrate's conduction edge less the Fermi level.", "hole_barrier_eV": "The Fermi level less the substrate's valence edge.", "work_of_separation_J_per_m2": "The energy to part the interface into two relaxed slabs, with the film still strained.", "shortest_distance_across_A": "The shortest distance between an atom of the substrate and one of the film.", "interface_dipole_eV": "How far joining raises the film's levels against the substrate's, from where a common vacuum level puts them."}, "search": ["the learned potential PET-MAD, with D3's dispersion, relaxed 32 placings of 2 pairs of endings, and has a work of separation of 1.66 J/m² for this one, against its own bare slabs", "HfO₂ ends, before relaxing and in one cell of its face, in HfO₂, HfO₂ at 1.8 Å", "Pd₃S ends, before relaxing and in one cell of its face, in Pd, Pd₂S at 1.6 Å"], "other_endings": ["with Pd₃S ending in Pd₂S, Pd at 1.6 Å, the search's own cells rank 0.64 J/m² behind in the same DFT, and that pair was taken no further"], "bonding": "shortest distance across 2.13 Å (Pd–O, the film's atom first); contacts within 1.17 times their covalent radii and 0.7 Å of both atoms' shortest: Pd–O 8.2 per nm² at 2.13–2.29 Å, Pd–Hf 5.4 per nm² at 2.83 Å", "structure": {"cell_A": [[0.0, 5.152, 0.0], [-7.128, 0.0, 0.0], [0.0, 0.0, 44.8]], "symbols": "Hf O O Hf O O Hf O O Hf O O Hf O O Hf O O Hf O O Hf O O Hf O O Hf O O Hf O O Hf O O Hf O O Hf O O Hf O O Hf O O Hf O O Hf O O Hf O O Hf O O Hf O O Hf O O Pd Pd S Pd Pd Pd S Pd Pd Pd S Pd Pd Pd S Pd Pd Pd S Pd Pd Pd S Pd Pd Pd S Pd Pd Pd S Pd", "substrate_atoms": 66, "positions_from_the_learned_potential_A": [[-3.56, 2.05, 6.85], [-1.78, 0.91, 6.51], [-1.78, 3.34, 6.57], [-1.78, 4.68, 8.11], [-3.56, 0.69, 8.36], [-3.57, 3.31, 8.4], [-3.56, 2.52, 10.34], [-1.78, 1.57, 10.33], [-1.78, 4.14, 10.17], [-1.78, 0.0, 12.01], [-3.56, 1.04, 12.01], [-3.56, 3.61, 12.01], [-3.56, 2.58, 13.79], [-1.78, 1.54, 13.79], [-1.78, 4.11, 13.79], [-1.78, 0.0, 15.57], [-3.56, 1.04, 15.57], [-3.56, 3.61, 15.57], [-3.56, 2.58, 17.36], [-1.78, 1.54, 17.36], [-1.78, 4.11, 17.36], [-1.78, 0.0, 19.14], [-3.56, 1.04, 19.14], [-3.56, 3.61, 19.14], [-3.56, 2.53, 20.83], [-1.78, 1.54, 20.91], [-1.78, 4.12, 20.95], [-1.78, 4.89, 22.91], [-3.59, 0.87, 22.78], [-3.56, 3.47, 22.71], [-3.57, 2.28, 24.34], [-1.78, 1.18, 24.5], [-1.78, 3.66, 24.55], [-0.0, 2.05, 6.85], [-5.35, 0.91, 6.51], [-5.35, 3.34, 6.57], [-5.35, 4.68, 8.11], [-7.13, 0.69, 8.36], [-0.0, 3.31, 8.4], [-7.13, 2.52, 10.34], [-5.35, 1.57, 10.33], [-5.35, 4.14, 10.17], [-5.35, 0.0, 12.01], [0.0, 1.04, 12.01], [0.0, 3.61, 12.01], [0.0, 2.58, 13.79], [-5.35, 1.54, 13.79], [-5.35, 4.11, 13.79], [-5.35, 0.0, 15.57], [0.0, 1.04, 15.57], [0.0, 3.61, 15.57], [0.0, 2.58, 17.36], [-5.35, 1.54, 17.36], [-5.35, 4.11, 17.36], [-5.35, 0.0, 19.14], [0.0, 1.04, 19.14], [0.0, 3.61, 19.14], [-0.01, 2.53, 20.83], [-5.35, 1.54, 20.9], [-5.34, 4.11, 20.95], [-5.35, 4.89, 22.86], [-7.11, 0.87, 22.78], [-0.0, 3.47, 22.71], [-7.12, 2.28, 24.34], [-5.35, 1.16, 24.62], [-5.35, 3.64, 24.53], [-3.97, 3.31, 38.09], [-6.7, 3.31, 38.09], [-5.34, 1.47, 38.29], [-1.77, 2.55, 36.52], [-6.69, 1.75, 34.83], [-3.98, 1.75, 34.82], [-5.34, 3.6, 34.82], [-1.78, 2.56, 33.13], [-3.98, 3.38, 31.43], [-6.69, 3.38, 31.46], [-5.34, 1.54, 31.43], [-1.77, 2.55, 29.78], [-6.68, 1.74, 27.94], [-4.01, 1.73, 27.93], [-5.34, 3.61, 28.02], [-1.78, 2.56, 26.47], [-0.41, 0.74, 38.09], [-3.13, 0.74, 38.09], [-1.77, 4.05, 38.29], [-5.34, 5.13, 36.52], [-3.13, 4.33, 34.83], [-0.42, 4.33, 34.82], [-1.77, 1.02, 34.82], [-5.34, 5.14, 33.13], [-0.41, 0.8, 31.44], [-3.14, 0.8, 31.45], [-1.77, 4.11, 31.45], [-5.35, 0.0, 29.73], [-3.14, 4.32, 28.15], [-0.43, 4.33, 28.14], [-1.78, 1.02, 28.11], [-5.35, 5.0, 26.32]], "relaxed_positions_A": [[-3.56, 2.05, 6.85], [-1.78, 0.91, 6.51], [-1.78, 3.34, 6.57], [-1.78, 4.68, 8.11], [-3.56, 0.69, 8.36], [-3.57, 3.31, 8.4], [-3.56, 2.52, 10.34], [-1.78, 1.57, 10.33], [-1.78, 4.14, 10.17], [-1.78, 0.0, 12.01], [-3.56, 1.04, 12.01], [-3.56, 3.61, 12.01], [-3.56, 2.58, 13.79], [-1.78, 1.54, 13.79], [-1.78, 4.11, 13.79], [-1.78, 0.0, 15.57], [-3.56, 1.04, 15.57], [-3.56, 3.61, 15.57], [-3.56, 2.58, 17.36], [-1.78, 1.54, 17.36], [-1.78, 4.11, 17.36], [-1.78, 0.0, 19.14], [-3.56, 1.04, 19.14], [-3.56, 3.61, 19.14], [-3.56, 2.53, 20.85], [-1.78, 1.54, 20.89], [-1.78, 4.13, 20.94], [-1.78, 4.89, 22.92], [-3.61, 0.88, 22.75], [-3.55, 3.47, 22.72], [-3.56, 2.27, 24.35], [-1.78, 1.17, 24.43], [-1.78, 3.66, 24.55], [-0.0, 2.05, 6.85], [-5.35, 0.91, 6.51], [-5.35, 3.34, 6.57], [-5.35, 4.68, 8.11], [-7.13, 0.69, 8.36], [-0.0, 3.31, 8.4], [-7.13, 2.52, 10.34], [-5.35, 1.57, 10.33], [-5.35, 4.14, 10.17], [-5.35, 0.0, 12.01], [0.0, 1.04, 12.01], [0.0, 3.61, 12.01], [0.0, 2.58, 13.79], [-5.35, 1.54, 13.79], [-5.35, 4.11, 13.79], [-5.35, 0.0, 15.57], [0.0, 1.04, 15.57], [0.0, 3.61, 15.57], [0.0, 2.58, 17.36], [-5.35, 1.54, 17.36], [-5.35, 4.11, 17.36], [-5.35, 0.0, 19.14], [0.0, 1.04, 19.14], [0.0, 3.61, 19.14], [-0.01, 2.53, 20.85], [-5.35, 1.57, 20.84], [-5.34, 4.14, 20.96], [-5.35, 4.88, 22.89], [-7.08, 0.88, 22.75], [-0.02, 3.47, 22.72], [-7.13, 2.27, 24.35], [-5.35, 1.15, 24.6], [-5.35, 3.62, 24.53], [-3.97, 3.34, 38.05], [-6.7, 3.34, 38.05], [-5.34, 1.5, 38.25], [-1.77, 2.58, 36.48], [-6.69, 1.78, 34.79], [-3.98, 1.78, 34.78], [-5.34, 3.63, 34.77], [-1.78, 2.59, 33.09], [-3.97, 3.44, 31.4], [-6.71, 3.43, 31.41], [-5.34, 1.6, 31.41], [-1.78, 2.6, 29.77], [-6.69, 1.78, 27.89], [-4.0, 1.77, 27.88], [-5.34, 3.64, 28.0], [-1.78, 2.71, 26.51], [-0.41, 0.76, 38.05], [-3.13, 0.76, 38.05], [-1.77, 4.07, 38.25], [-5.34, 5.16, 36.48], [-3.13, 4.36, 34.79], [-0.42, 4.36, 34.78], [-1.77, 1.05, 34.77], [-5.34, 5.17, 33.09], [-0.4, 0.85, 31.41], [-3.16, 0.85, 31.41], [-1.78, 4.17, 31.44], [-5.34, 0.06, 29.72], [-3.16, 4.38, 28.22], [-0.4, 4.38, 28.21], [-1.78, 1.08, 28.09], [-5.35, 5.05, 26.32]], "largest_force_eV_per_A": 0.044}, "notes_on_the_results": {"warnings": ["Alone, the slab of Pd₃S has rearranged, moving an atom of Pd by 1.7 Å. Its bare levels are that slab's, and the work is measured against it.", "The joined cell is the search's own, and wasn't started again from the lower bare film, so it may not be the lowest. A lower one would have a higher work, and could have another line-up and dipole.", "The comparison with measurements had each search's own bare slabs and joined cell, so it doesn't test a work that is found this way."]}, "run_times": ["structure search with the learned potential PET-MAD and D3 (98 atoms): 246 s on 16 vCPUs (AMD EPYC).", "r²SCAN+rVV10 potentials and edges of a bulk crystal in our DFT code (6 atoms): 4 s on 16 vCPUs (AMD EPYC).", "HSE06 band edges of a bulk crystal in our DFT code (6 atoms): 7 s on 16 vCPUs (AMD EPYC).", "r²SCAN+rVV10 relaxation of a slab in our DFT code, 5 runs (32 to 98 atoms): 51 to 513 s each on 16 vCPUs (AMD EPYC, Intel Xeon).", "r²SCAN+rVV10 single point of a slab in our DFT code, 5 runs (32 to 98 atoms): 87 to 680 s each on 16 vCPUs (AMD EPYC, Intel Xeon).", "r²SCAN+rVV10 relaxation of the film that starts from the table's slab in our DFT code (32 atoms): 224 s on 16 vCPUs (Intel Xeon).", "r²SCAN+rVV10 single point of the film that starts from the table's slab in our DFT code (32 atoms): 86 s on 16 vCPUs (Intel Xeon).", "HSE06 band edges of HfO₂, at listed points and over the zone, in our DFT code (6 atoms): 7 s on 16 vCPUs (AMD EPYC)."]}